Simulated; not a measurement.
{"formula": "PuTa4O11", "space_group": "P6_322", "property": "Bader charges", "method": {"name": "r²SCAN+U (U = 1 eV on Pu), with Bader's analysis of the density", "program": "our DFT code", "known_error": "In our tests on over 100 crystals, our DFT code's and VASP's mean charges of an element differed by 0.01 e in the median, and by about 0.3 e at most, in perchlorates, where our DFT code's match a calculation with all the electrons."}, "notes": ["Sites are numbered by element in the order of the structure's list, and are given only where an element's atoms differ by 0.05 e or more.", "A Bader charge is not an oxidation state: in a salt it's usually smaller, and in an alloy it also counts how the atoms share the space.", "Our own script averages the atoms' charges, and gives any maximum of the density on a bond between two like atoms of a non-metal or metalloid to those atoms.", "Electrons between the atoms, as in an electride, count as an atom's unless the density has a maximum there.", "The values leave out spin–orbit coupling.", "The remaining notes are on the crystal's structure and ground state.", "r²SCAN+U can choose the wrong magnetic order, or give one to a crystal that really has none."], "caution": "The crystal's structure or ground state is in some doubt; see the notes after the results.", "structure": {"cell": {"a": 6.251, "c": 12.36}, "sites": [["Pu", "2c", "1/3", "2/3", 0.25], ["Ta", "2d", "1/3", "2/3", 0.75], ["Ta", "6g", 0.6443, 0, 0], ["O", "4f", "1/3", "2/3", 0.0356], ["O", "6g", 0.2449, 0, 0], ["O", "12i", 0.0543, 0.4318, 0.6564]], "relaxed_in": "r²SCAN+U (U = 1 eV on Pu)", "starting_structure": "a guess, made by putting other elements into another crystal's structure, and relaxing or resizing it with learned potentials"}, "values": {"mean_charges_e": {"Pu": 2.11, "Ta": 2.98, "O": -1.28}, "charges_of_unlike_sites_e": {"O1": -1.31, "O2": -1.24, "O3": -1.28}, "mean_basin_volumes_Å3": {"Pu": 19.7, "Ta": 9.2, "O": 13.3}}, "ground_state": {"method": "r²SCAN+U", "program": "our DFT code", "energy_above_hull_meV_per_atom": 9, "magnetic_order": "ferromagnetic"}, "notes_on_the_results": {"notes": ["The basins leave out 3% of the cell, where the density is under 0.001 electrons per bohr³.", "The remaining notes are on the crystal's structure and ground state.", "The ground state's moments on plutonium are the spins alone, without the orbital moments that spin–orbit coupling brings. The real moments on plutonium, and their order, may be quite different, or they may vanish.", "An order of the f orbitals strains the crystal by up to 0.5% and shifts atoms by up to 0.04 Å, which is averaged out in the structure that is given.", "The ground state's Fermi level lies about 0.2 eV above a gap of about 1.1 eV, with 2 electrons between them for every 32 atoms.", "The crystal comes out as a metal with its U, which suits insulators: a U favours moments, and an order of charges or orbitals that would open a gap can be missed."]}, "run_times": {"this_property": ["Our DFT code, r²SCAN+U single point with Bader charges (32 atoms, 256 k-points, spin-polarised): 7.6 min on 16 vCPUs (Intel Xeon)."]}}